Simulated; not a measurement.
{"series": "Clusters of 5 atoms on Ru(0001), with a full layer of H in fcc hollows", "what_changes": "the metal", "about": "These values are gathered from the members' own records, and the series may have further members that aren't given here. A pair of members is compared in the methods that have both. The methods disagree on it if two put it in opposite orders, each by more than any stated margin, and it's otherwise too close to tell if one is within that margin. Signs are counted likewise. A percentage is null where the mean size is within the margin. Agreement between methods doesn't show that they're right.", "quantities": [{"quantity": "heaped less flat, for the whole cluster (positive if flat is lower), in eV", "methods_and_checks": ["Slab DFT in our DFT code, on the lowest flat and heaped clusters that a search with learned potentials and DFT found. Each semilocal method relaxed those, and any hybrid's or VASP's values are single points. A positive binding is a gain. One that breaks or much stretches a bond of the slab counts as reacted, and is used only where no other was found, or where most clusters react. A cluster is heaped if an atom sits on top of others, or stands over 1.2 Å above one and clearly further from the slab, so an upright one counts. Any other is called flat, and can be tilted, puckered or even three-dimensional. Either may be a saddle. This method missed our own marks against measurements. In r²SCAN+rVV10, dimers' binding on metals had a median error of 47% (0.09 eV; always guessing the measured median gives 34%), too strong in 6 of 14, with the right sign in 10 of 11 changes over 0.1 eV. Lone atoms' binding, nearly all on metals, had a median error of 26% (0.53 eV; always guessing the measured median gives 15%), too strong in 21 of 26, with the right sign in 48 of 62 changes over 0.1 eV. Whether the flat cluster of six is the lower gave the observed wetting in 50 of 59 pairs, and wrongly said 'wets' in 9 and 'does not wet' in 0, while guessing that metals alone are wetted gets 50. No nitride, silica or passivated face was among these. The search can miss a form's lowest cluster, and the slab, its mesh or a sheet's cell can be too small. A search of twice the effort from another seed, on 25 random pairs whose surface mostly stays intact, ended over 0.1 eV lower for 8 of 129 structures and as much higher for 1 (by at most 1.2 eV, or 11% of that one's binding against free atoms). It found 6 forms that the first hadn't, and missed 3. With a denser mesh (and a metal one layer thicker) or a wider sheet, the binding per atom of 12 clusters of four against free atoms moved by at most 0.09 eV (2%). Heaped less flat moved by at most 0.11 eV (10% of its mean size), but for one case whose new search missed the lowest heap, by 2.0 eV."], "members": [{"member": "Ag", "r²SCAN+rVV10": -0.12, "RPBE": -0.4, "PBEsol": -0.13}, {"member": "Al", "note": "A reacted structure lies 0.5 eV lower in r²SCAN+rVV10. Its own record lists doubts.", "r²SCAN+rVV10": 0.39, "RPBE": 0.17, "PBEsol": 0.58}, {"member": "Au", "note": "Its flat form's atoms differ in height by 1.1 Å, so that form isn't a level layer. A reacted structure lies 0.4 eV lower in r²SCAN+rVV10. Its own record lists doubts.", "r²SCAN+rVV10": -0.05, "RPBE": -0.13, "PBEsol": -0.14}, {"member": "Bi", "note": "Its own record lists doubts.", "r²SCAN+rVV10": 0.88, "RPBE": 0.28, "PBEsol": 0.82}, {"member": "Cu", "note": "Its own record lists doubts.", "r²SCAN+rVV10": 0.12, "RPBE": -0.16, "PBEsol": 0.15}, {"member": "In", "note": "Its own record lists doubts.", "r²SCAN+rVV10": 0.47, "RPBE": 0.32, "PBEsol": 0.42}, {"member": "Mg", "r²SCAN+rVV10": 0.69, "RPBE": 0.38, "PBEsol": 0.72}, {"member": "Mn", "note": "A reacted structure lies 1.8 eV lower in r²SCAN+rVV10. Its own record lists doubts.", "r²SCAN+rVV10": 0.63, "PBEsol": 0.43}, {"member": "Sb", "note": "Its own record lists doubts.", "r²SCAN+rVV10": 1.66, "RPBE": 1.12, "PBEsol": 1.69}, {"member": "Sn", "note": "Its own record lists doubts.", "r²SCAN+rVV10": 1.57, "RPBE": 1.09, "PBEsol": 1.57}, {"member": "Zn", "note": "Its own record lists doubts.", "r²SCAN+rVV10": 0.26, "RPBE": -0.03, "PBEsol": 0.4}], "agreement": {"margin": 0.05, "all methods": {"on_each_member's_sign": {"agree": 8, "disagree": 1, "too_close_to_tell": 2}, "on_each_pair's_order": {"agree": 45, "disagree": 3, "too_close_to_tell": 7}}, "PBEsol against r²SCAN+rVV10": {"on_each_member's_sign": {"agree": 10, "disagree": 0, "too_close_to_tell": 1}, "on_each_pair's_order": {"agree": 49, "disagree": 2, "too_close_to_tell": 4}, "mean_difference": 0.000909, "mean_absolute_difference_as_percent_of_the_mean_size": 12.1, "mean_absolute_difference_in_changes_between_members_as_percent_of_their_mean_size": 17.8}, "RPBE against r²SCAN+rVV10": {"on_each_member's_sign": {"agree": 7, "disagree": 1, "too_close_to_tell": 2}, "on_each_pair's_order": {"agree": 41, "disagree": 1, "too_close_to_tell": 3}, "mean_difference": -0.323, "mean_absolute_difference_as_percent_of_the_mean_size": 52.0, "mean_absolute_difference_in_changes_between_members_as_percent_of_their_mean_size": 27.1}}}, {"quantity": "binding per atom, against lone adatoms, in eV", "methods_and_checks": ["Slab DFT in our DFT code, on the lowest flat and heaped clusters that a search with learned potentials and DFT found. Each semilocal method relaxed those, and any hybrid's or VASP's values are single points. A positive binding is a gain. One that breaks or much stretches a bond of the slab counts as reacted, and is used only where no other was found, or where most clusters react. A cluster is heaped if an atom sits on top of others, or stands over 1.2 Å above one and clearly further from the slab, so an upright one counts. Any other is called flat, and can be tilted, puckered or even three-dimensional. Either may be a saddle. This method missed our own marks against measurements. In r²SCAN+rVV10, dimers' binding on metals had a median error of 47% (0.09 eV; always guessing the measured median gives 34%), too strong in 6 of 14, with the right sign in 10 of 11 changes over 0.1 eV. Lone atoms' binding, nearly all on metals, had a median error of 26% (0.53 eV; always guessing the measured median gives 15%), too strong in 21 of 26, with the right sign in 48 of 62 changes over 0.1 eV. Whether the flat cluster of six is the lower gave the observed wetting in 50 of 59 pairs, and wrongly said 'wets' in 9 and 'does not wet' in 0, while guessing that metals alone are wetted gets 50. No nitride, silica or passivated face was among these. The search can miss a form's lowest cluster, and the slab, its mesh or a sheet's cell can be too small. A search of twice the effort from another seed, on 25 random pairs whose surface mostly stays intact, ended over 0.1 eV lower for 8 of 129 structures and as much higher for 1 (by at most 1.2 eV, or 11% of that one's binding against free atoms). It found 6 forms that the first hadn't, and missed 3. With a denser mesh (and a metal one layer thicker) or a wider sheet, the binding per atom of 12 clusters of four against free atoms moved by at most 0.09 eV (2%). Heaped less flat moved by at most 0.11 eV (10% of its mean size), but for one case whose new search missed the lowest heap, by 2.0 eV."], "members": [{"member": "Ag", "r²SCAN+rVV10": 0.4, "RPBE": 0.34, "PBEsol": 0.41}, {"member": "Al", "note": "A reacted structure lies 0.5 eV lower in r²SCAN+rVV10. Its own record lists doubts.", "r²SCAN+rVV10": 0.52, "RPBE": 0.49, "PBEsol": 0.54}, {"member": "Au", "note": "Its flat form's atoms differ in height by 1.1 Å, so that form isn't a level layer. A reacted structure lies 0.4 eV lower in r²SCAN+rVV10. Its own record lists doubts.", "r²SCAN+rVV10": 0.66, "RPBE": 0.52, "PBEsol": 0.64}, {"member": "Bi", "note": "The lone adatom has pushed an H beneath the metal's top layer. So a binding against lone adatoms counts that gain for every one of them, and doesn't say how atoms bind when they meet on the intact surface. Its own record lists doubts.", "r²SCAN+rVV10": -0.33, "RPBE": -0.34, "PBEsol": -0.31}, {"member": "Cu", "note": "Its own record lists doubts.", "r²SCAN+rVV10": 0.47, "RPBE": 0.43, "PBEsol": 0.47}, {"member": "In", "note": "Its own record lists doubts.", "r²SCAN+rVV10": 0.07, "RPBE": -0.06, "PBEsol": 0.1}, {"member": "Mg", "r²SCAN+rVV10": 0.2, "RPBE": 0.25, "PBEsol": 0.19}, {"member": "Mn", "note": "A reacted structure lies 1.8 eV lower in r²SCAN+rVV10. Its own record lists doubts.", "r²SCAN+rVV10": 0.39, "PBEsol": 0.5}, {"member": "Nb", "note": "A reacted structure lies 5.8 eV lower in r²SCAN+rVV10. Its own record lists doubts.", "r²SCAN+rVV10": 0.16, "RPBE": 0.22, "PBEsol": 0.21}, {"member": "Sb", "note": "The lone adatom has pushed an H beneath the metal's top layer. So a binding against lone adatoms counts that gain for every one of them, and doesn't say how atoms bind when they meet on the intact surface. Its own record lists doubts.", "r²SCAN+rVV10": -0.18, "RPBE": -0.18, "PBEsol": -0.13}, {"member": "Sn", "note": "The lone adatom has pushed an H beneath the metal's top layer. So a binding against lone adatoms counts that gain for every one of them, and doesn't say how atoms bind when they meet on the intact surface. Its own record lists doubts.", "r²SCAN+rVV10": 0.02, "RPBE": -0.03, "PBEsol": 0.04}, {"member": "Zn", "note": "Its own record lists doubts.", "r²SCAN+rVV10": 0.54, "PBEsol": 0.51}], "agreement": {"margin": 0.04, "all methods": {"on_each_member's_sign": {"agree": 10, "disagree": 1, "too_close_to_tell": 1}, "on_each_pair's_order": {"agree": 57, "disagree": 0, "too_close_to_tell": 9}}, "PBEsol against r²SCAN+rVV10": {"on_each_member's_sign": {"agree": 11, "disagree": 0, "too_close_to_tell": 1}, "on_each_pair's_order": {"agree": 59, "disagree": 0, "too_close_to_tell": 7}, "mean_difference": 0.0208, "mean_absolute_difference_as_percent_of_the_mean_size": 9.4, "mean_absolute_difference_in_changes_between_members_as_percent_of_their_mean_size": 11.6}, "RPBE against r²SCAN+rVV10": {"on_each_member's_sign": {"agree": 8, "disagree": 1, "too_close_to_tell": 1}, "on_each_pair's_order": {"agree": 42, "disagree": 0, "too_close_to_tell": 3}, "mean_difference": -0.035, "mean_absolute_difference_as_percent_of_the_mean_size": 18.9, "mean_absolute_difference_in_changes_between_members_as_percent_of_their_mean_size": 20.4}}}, {"quantity": "energy per atom over the bulk metal, in eV", "methods_and_checks": ["Slab DFT in our DFT code, on the lowest flat and heaped clusters that a search with learned potentials and DFT found. Each semilocal method relaxed those, and any hybrid's or VASP's values are single points. A positive binding is a gain. One that breaks or much stretches a bond of the slab counts as reacted, and is used only where no other was found, or where most clusters react. A cluster is heaped if an atom sits on top of others, or stands over 1.2 Å above one and clearly further from the slab, so an upright one counts. Any other is called flat, and can be tilted, puckered or even three-dimensional. Either may be a saddle. This method missed our own marks against measurements. In r²SCAN+rVV10, dimers' binding on metals had a median error of 47% (0.09 eV; always guessing the measured median gives 34%), too strong in 6 of 14, with the right sign in 10 of 11 changes over 0.1 eV. Lone atoms' binding, nearly all on metals, had a median error of 26% (0.53 eV; always guessing the measured median gives 15%), too strong in 21 of 26, with the right sign in 48 of 62 changes over 0.1 eV. Whether the flat cluster of six is the lower gave the observed wetting in 50 of 59 pairs, and wrongly said 'wets' in 9 and 'does not wet' in 0, while guessing that metals alone are wetted gets 50. No nitride, silica or passivated face was among these. The search can miss a form's lowest cluster, and the slab, its mesh or a sheet's cell can be too small. A search of twice the effort from another seed, on 25 random pairs whose surface mostly stays intact, ended over 0.1 eV lower for 8 of 129 structures and as much higher for 1 (by at most 1.2 eV, or 11% of that one's binding against free atoms). It found 6 forms that the first hadn't, and missed 3. With a denser mesh (and a metal one layer thicker) or a wider sheet, the binding per atom of 12 clusters of four against free atoms moved by at most 0.09 eV (2%). Heaped less flat moved by at most 0.11 eV (10% of its mean size), but for one case whose new search missed the lowest heap, by 2.0 eV."], "members": [{"member": "Ag", "r²SCAN+rVV10": 0.77, "RPBE": 0.57, "PBEsol": 0.71}, {"member": "Al", "note": "A reacted structure lies 0.5 eV lower in r²SCAN+rVV10. Its own record lists doubts.", "r²SCAN+rVV10": 0.21, "RPBE": 0.33, "PBEsol": 0.16}, {"member": "Au", "note": "Its flat form's atoms differ in height by 1.1 Å, so that form isn't a level layer. A reacted structure lies 0.4 eV lower in r²SCAN+rVV10. Its own record lists doubts.", "r²SCAN+rVV10": 0.94, "RPBE": 0.66, "PBEsol": 0.82}, {"member": "Cu", "note": "Its own record lists doubts.", "r²SCAN+rVV10": 0.85, "RPBE": 0.72, "PBEsol": 0.79}, {"member": "Mg", "r²SCAN+rVV10": -0.01, "RPBE": 0.19, "PBEsol": -0.01}, {"member": "Nb", "note": "A reacted structure lies 5.8 eV lower in r²SCAN+rVV10. Its own record lists doubts.", "r²SCAN+rVV10": 1.39, "RPBE": 1.41, "PBEsol": 1.4}, {"member": "Zn", "note": "Its own record lists doubts.", "r²SCAN+rVV10": 0.44, "RPBE": 0.42, "PBEsol": 0.39}], "agreement": {"margin": 0.04, "all methods": {"on_each_member's_sign": {"agree": 6, "disagree": 0, "too_close_to_tell": 1}, "on_each_pair's_order": {"agree": 20, "disagree": 1}}, "RPBE against r²SCAN+rVV10": {"on_each_member's_sign": {"agree": 6, "disagree": 0, "too_close_to_tell": 1}, "on_each_pair's_order": {"agree": 20, "disagree": 1}, "mean_difference": -0.0414, "mean_absolute_difference_as_percent_of_the_mean_size": 21.0, "mean_absolute_difference_in_changes_between_members_as_percent_of_their_mean_size": 36.7}, "PBEsol against r²SCAN+rVV10": {"on_each_member's_sign": {"agree": 6, "disagree": 0, "too_close_to_tell": 1}, "on_each_pair's_order": {"agree": 20, "disagree": 0, "too_close_to_tell": 1}, "mean_difference": -0.0471, "mean_absolute_difference_as_percent_of_the_mean_size": 7.6, "mean_absolute_difference_in_changes_between_members_as_percent_of_their_mean_size": 8.6}}}]}